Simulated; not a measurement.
{"property": "nucleation of a metal on a surface: a small cluster, flat against heaped", "metal": "Sb", "atoms": 6, "substrate": "bare RuO₂(110)", "series": ["Sb clusters on bare RuO₂(110), by the number of atoms", "Clusters of 6 atoms on bare RuO₂(110), by the metal", "Clusters of 6 Sb atoms, by the substrate"], "slab": "The slab was cut from the bulk crystal, with 3 trilayers. The lowest is held at the bulk's places. Its cell has 108 atoms. This slab's lowest state is magnetic in r²SCAN+rVV10, and more weakly so in RPBE, which wasn't checked against a measurement.", "method": "Plane-wave PAW DFT, with a dipole correction, a 3×3 k-mesh and 0.15 eV of Gaussian smearing, from which the energies are extrapolated to none. PBEsol (cutoff 510 eV) chose the structures. r²SCAN+rVV10 (570 eV) and RPBE (510 eV) relaxed those again wherever they give a value, with no wider search. All are on r²SCAN+rVV10's lattice. In the DFT code each final energy had a search for lower electronic states with collinear spins, which doesn't try every magnetic order. There is no spin–orbit, zero-point or thermal term, and no vibrations were calculated. The free atom is in each method's lowest state, which needn't be the real atom's.", "search": "The learned potentials PET-MAD-S v1.6.0 and PET-OMat-S v1.0.0 (with D3) and a third one relaxed 510 random, grown and altered starts, and any that split or came within 4.3 Å of its periodic image was dropped. PBEsol at 450 eV on a 2×2 k-mesh shifted off Γ began to relax 20 of their low structures, and went on with 2, of which 2 had the full settings. A potential also chose some of the relaxations' steps, but every structure here ends on DFT's own forces (at most 0.06 eV/Å, or 0.08 in the other relaxed methods).", "definitions": "A cluster is heaped if an atom sits on top of others, or stands over 1.2 Å above one and clearly further from the slab, so an upright one counts. Any other is called flat, and can be tilted, puckered or even three-dimensional. Either may be a saddle. One under which a bond of the slab has parted counts apart, as reacted. Reactions, alloying and defects weren't searched for. But for their difference, the energies are of the lower of flat and heaped, and a positive binding is a gain.", "known_errors": "This method missed our own marks against measurements. In r²SCAN+rVV10, dimers' binding on metals had a median error of 47% (0.09 eV; always guessing the measured median gives 34%), too strong in 6 of 14, with the right sign in 10 of 11 changes over 0.1 eV. Lone atoms' binding, nearly all on metals, had a median error of 26% (0.53 eV; always guessing the measured median gives 15%), too strong in 21 of 26, with the right sign in 48 of 62 changes over 0.1 eV. Whether the flat cluster of six is the lower gave the observed wetting in 50 of 59 pairs, and wrongly said 'wets' in 9 and 'does not wet' in 0, while guessing that metals alone are wetted gets 50. No nitride, silica or passivated face was among these. A search of twice the effort from another seed, on 25 random pairs of this sort, ended over 0.1 eV lower for 8 of 129 structures and as much higher for 1 (by at most 1.2 eV, or 11% of that one's binding against free atoms). It found 6 forms that the first hadn't, and missed 3. With a denser mesh (and a metal one layer thicker) or a wider sheet, the binding per atom of 12 clusters of four against free atoms moved by at most 0.09 eV (2%). Heaped less flat moved by at most 0.11 eV (10% of its mean size), but for one case whose new search missed the lowest heap, by 2.0 eV.", "doubts": ["Some of these results are doubtful; see the notes after them."], "energies_eV": {"heaped less flat, for the whole cluster (positive if flat is lower)": {"PBEsol": 0.83, "r²SCAN+rVV10": 1.02, "RPBE": 0.6}, "binding per atom, against lone adatoms": {"PBEsol": 0.46, "r²SCAN+rVV10": 0.45, "RPBE": 0.51}, "binding of the last atom, against a lone adatom": {"PBEsol": 0.61, "r²SCAN+rVV10": 0.68, "RPBE": 0.43}, "binding per atom, against free atoms": {"PBEsol": 3.58, "r²SCAN+rVV10": 3.34, "RPBE": 2.54}, "binding against two clusters, of 4 and 2 atoms": {"PBEsol": 0.28, "r²SCAN+rVV10": 0.44, "RPBE": 0.07}, "binding against two clusters, of 3 and 3 atoms": {"PBEsol": 0.28, "r²SCAN+rVV10": 0.44, "RPBE": 0.43}}, "agreement_on_the_sign": {"heaped less flat, for the whole cluster (positive if flat is lower)": "all 3 methods agree", "binding per atom, against lone adatoms": "all 3 methods agree"}, "structures_in_PBEsol": {"surface_cell_ang": [[11.25, 0.0], [-4.16, 10.45]], "flat": {"shape": "planar", "raised_atoms": 0, "distances_between_neighbours_ang": [2.89, 2.89, 2.9, 2.96, 2.96, 3.58], "each_atom's_nearest_in_the_slab_ang": ["O 2.03", "O 2.03", "O 2.04", "O 2.04", "O 2.05", "O 2.05"], "heights_over_the_clean_slab's_highest_atom_but_H_ang": [1.33, 1.33, 1.36, 1.36, 1.23, 1.23], "largest_move_of_a_slab_atom_but_H_ang": 0.26, "bader_charge_e": 3.66, "atoms'_Hirshfeld_moments_muB": [0.0, 0.0, 0.0, 0.0, 0.0, 0.0], "moment_of_the_cell_muB": -0.1, "work_function_eV": 4.4, "binding_within_the_cluster_lifted_off_and_frozen_eV": 10.94, "binding_of_that_frozen_cluster_to_the_slab_eV": 10.52, "distance_to_its_periodic_image_ang": 4.8, "atoms_from_its_middle_ang": ["Sb -2.27 -0.76 0.03", "Sb 0.13 -2.39 0.03", "Sb 2.06 -0.15 0.05", "Sb -0.90 1.86 0.05", "Sb 4.36 -1.90 -0.08", "Sb -3.38 3.35 -0.08"], "nearest_slab_atoms_ang": ["O -3.24 -2.05 -1.21", "O -0.71 -3.77 -1.21", "O 2.79 1.29 -1.19", "O 0.17 3.07 -1.19", "O -2.41 4.75 -1.22", "O 5.30 -0.48 -1.22", "Ru 3.65 -2.96 -2.45", "Ru -4.10 2.30 -2.45", "Ru 1.06 -1.23 -2.35", "Ru -1.53 0.53 -2.35", "O -0.93 -1.38 -2.45", "O -4.72 4.19 -2.50", "O 5.64 -2.84 -2.50", "O 3.04 -1.07 -2.54", "O -2.12 2.43 -2.54", "O 1.71 -3.13 -2.34", "O -3.54 0.43 -2.34", "O 0.45 0.66 -2.41", "Ru 4.12 0.54 -2.51", "Ru -1.02 4.02 -2.51", "Ru -2.01 -2.96 -2.53"]}, "heaped": {"shape": "three-dimensional", "raised_atoms": 1, "distances_between_neighbours_ang": [2.76, 2.83, 2.84, 2.88, 2.99, 3.02, 3.37, 3.49], "each_atom's_nearest_in_the_slab_ang": ["O 2.04", "O 2.03", "O 2.12", "O 2.05", "O 2.04", "O 3.90"], "heights_over_the_clean_slab's_highest_atom_but_H_ang": [1.22, 1.19, 1.41, 1.42, 1.31, 3.15], "largest_move_of_a_slab_atom_but_H_ang": 0.28, "bader_charge_e": 3.13, "atoms'_Hirshfeld_moments_muB": [0.0, 0.0, 0.0, 0.0, 0.0, 0.0], "moment_of_the_cell_muB": -0.1, "work_function_eV": 4.48, "binding_within_the_cluster_lifted_off_and_frozen_eV": 12.1, "binding_of_that_frozen_cluster_to_the_slab_eV": 8.53, "distance_to_its_periodic_image_ang": 4.8, "atoms_from_its_middle_ang": ["Sb 3.83 -1.48 -0.40", "Sb 1.51 0.22 -0.43", "Sb -2.80 -0.32 -0.21", "Sb -0.49 -1.98 -0.20", "Sb -1.80 2.53 -0.31", "Sb -0.25 1.03 1.54"], "nearest_slab_atoms_ang": ["O 2.19 1.80 -1.51", "O -0.44 3.54 -1.44", "O 4.71 -0.02 -1.53", "O -1.30 -3.35 -1.50", "O -3.83 -1.59 -1.55", "Ru 0.43 -0.77 -2.69", "Ru 3.04 -2.50 -2.76", "O -2.76 2.90 -2.80", "O 2.44 -0.61 -2.85", "Ru -2.14 0.98 -2.64", "O 5.04 -2.39 -2.80", "O -1.54 -0.93 -2.76", "O -0.18 1.13 -2.71", "O 1.09 -2.64 -2.67", "O -4.14 0.88 -2.72", "Ru -1.62 4.50 -2.78", "Ru 3.51 0.99 -2.82", "O -2.90 5.35 -1.68", "Ru 6.10 -0.76 -2.80"]}}, "lone_adatom": {"binding_against_the_free_atom_eV": {"PBEsol": 3.12, "r²SCAN+rVV10": 2.9, "RPBE": 2.03}, "in_PBEsol": {"each_atom's_nearest_in_the_slab_ang": ["O 2.01, O 2.12"], "heights_over_the_clean_slab's_highest_atom_but_H_ang": [0.89], "largest_move_of_a_slab_atom_but_H_ang": 0.28, "bader_charge_e": 1.15, "atoms'_Hirshfeld_moments_muB": [0.0], "moment_of_the_cell_muB": 3.7, "work_function_eV": 4.85}}, "free_atom's_unpaired_electrons": {"PBEsol": 3.0, "r²SCAN+rVV10": 3.0, "RPBE": 3.0}, "clean_slab_in_PBEsol": {"work_function_eV": 5.39}, "other_runs": "Those of the lone adatom, the clean slab and the other references are in this pair's record of two atoms, and each smaller cluster's in its own.", "notes_on_the_results": {"doubts": ["With 6 Sb a learned potential gave a lower structure that came too near its periodic image, such as an endless chain, so a larger cell may hold a lower and longer shape.", "The clean slab is magnetic in PBEsol, r²SCAN+rVV10 and RPBE, which may be an artefact, and the energies there include whatever of that magnetism the metal quenches."]}, "run_times": ["relaxations with a learned potential, and not DFT, 5 runs (114 atoms): 1 to 33 s each on one shared H100.", "search for a cluster's structures on the learned potential PET-MAD-S v1.6.0 (114 atoms): 763 s on 8 vCPUs (Intel Xeon).", "search for a cluster's structures on the learned potential PET-OMat-S v1.0.0 (114 atoms): 375 s on 8 vCPUs (Intel Xeon).", "PBEsol points of a first look at a cluster, in the DFT code, 8 runs (114 atoms): 14 to 18 s each on one H100.", "PBEsol points of a first look at a cluster (first steps chosen on PET-MAD-S v1.6.0, corrected to them), in the DFT code, 6 runs (114 atoms): 22 to 36 s each on one H100.", "PBEsol points of a first look at a cluster (first steps chosen on PET-OMat-S v1.0.0, corrected to them), in the DFT code, 6 runs (114 atoms): 21 to 26 s each on one H100.", "PBEsol points that relax a cluster, in the DFT code, 2 runs (114 atoms): 22 to 40 s each on one H100.", "PBEsol points that relax a cluster, with the search for lower states, in the DFT code, 2 runs (114 atoms): 66 to 88 s each on one H100.", "r²SCAN+rVV10 points that relax a cluster, with the search for lower states, in the DFT code, 2 runs (114 atoms): 92 to 95 s each on one H100.", "RPBE points that relax a cluster, with the search for lower states, in the DFT code, 2 runs (114 atoms): 67 to 81 s each on one H100.", "PBEsol single points of a cluster lifted off its slab, with the search for lower states, in the DFT code, 2 runs (6 atoms): 10 to 14 s each on one H100."]}